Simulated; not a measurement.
{"title": "Electromigration barriers: the Hf interstitial in Hf2Si", "crystal": {"formula": "Hf2Si", "structure": "CuAl2 type", "space group": "I4/mcm (140)", "r²SCAN conventional cell's edges in Å, and its angles": [6.557, 6.557, 5.171, 90.0, 90.0, 90.0]}, "method": "Plane-wave PAW DFT in our DFT code, in a periodic cell of 96 sites, at the perfect crystal's lattice at 0 K, with no spin–orbit coupling or zero-point energy. The learned potential PET-MAD proposed the starting structures, and gives none of the values. Structures and vibrations are r²SCAN's, without spin, with 0.25 eV of Gaussian smearing and k-points about 0.24 Å⁻¹ apart. Energies are single points on an interpolated mesh that is three times as fine, extrapolated from 0.15 eV of smearing to none, each with a search for lower electronic and magnetic states at 0.34 Å⁻¹. PBEsol and RPBE take those structures, scaled to their own volumes of the crystal. The smooth cutoff's middle is 360 eV in r²SCAN and 360 eV in the others. Each energy is corrected to zero pressure, by r²SCAN's stress and bulk modulus. The vibrations of form 2 were run separately, in 17 minutes on an H100, and aren't among its listed runs.", "lab_check": "This method missed its lab check. The main method differed from the measured values of 12 energies of vacancies' formation and migration by 12% on average; 5 elements' activation energies of self-diffusion by 3% on average; 5 elements' diffusion coefficients at high temperatures by a factor of 6.9 on average (all too low); 7 tracers' activation energies in compounds by 27% on average (5 too high); and 4 tracers' diffusion coefficients in compounds by a factor of 110 on average (all too low). Those are in Al, Co, Cu, Mo, MoSi2, Ni2Si, Ni3Al, NiAl, TiAl and W, and we found no firm value for Ru, Rh or Ir. Only the compounds' tracers were outside our limits. Compounds were taken as exactly stoichiometric, though a slight excess of one element can move their energies by more than these misses.", "our_tests": "In r²SCAN, in five or six crystals of high symmetry, cells of over twice the size moved 24 single defects' formation energies by 2% on average (0.13 eV at most), and 10 vacancies' barriers by 2% (0.08 eV). One of those cells' 9 searches for an interstitial missed its lowest form, by 0.2 eV. Denser k-points moved such energies by under 1% on average, and prefactors by up to threefold. A second search, on another potential, repeated 20 of 20 defects' barriers, and VASP's single points differed on 13 by under 1% on average (0.04 eV at most). A search can still miss a lower form or route. ", "about": "As this defect travels it carries 1 Hf atom with it. A migration barrier is the highest saddle of the lowest route found on which the defect advances without end, over the lowest form that has the same atoms, which needn't lie on that route. How much it carries depends on its number too, so the activation energy adds its formation energy, with atoms taken from or given to the bulk. That is an effective energy at 300 °C, with the chemical potentials that the bulk's single defects set at the exact composition. Rates are from classical harmonic transition-state theory, with the forms in equilibrium with each other, and are poor for barriers under about 0.15 eV. All methods use r²SCAN's vibrations of all the free atoms, in which any mode under 1.0 THz counts as that, but for a saddle's unstable one. Diffusion is that of a walk on the listed hops. A hop with no prefactor of its own takes that of r²SCAN's limiting one, and a form with no vibrations of its own takes the entropy of r²SCAN's lowest. The walk's count of parallel paths can be threefold off. The temperatures stand for a working chip, an accelerated test and the hottest step in making its wiring, at zero pressure. The current's force isn't calculated here. Lengths are in Å, volumes in Å³, charges in e and moments in μB. Bader charges are rough, and are left out where the program found their basins unstable.", "search": {"about": "The potential tried the extra atom's hops, alone and in exchange with a neighbour. The defect could have at most two further misplaced atoms or empty sites, within about 5 Å. It sought no saddle over 7 eV. r²SCAN screened the likely hops by single points, and refined the lowest routes by climbing-image elastic bands.", "on the potential": {"forms": 8, "elastic bands": 586}, "in r²SCAN": {"single points": 22, "relaxations": 7, "elastic bands": 6}}, "effective formation energy of its lowest form, eV": {"r²SCAN": 7.6, "PBEsol": 7.0, "RPBE": 7.15, "spread": "0.60 eV, or 8% of their mean size"}, "supercell": [[0.0, 13.1143, 0.0], [-13.1143, 0.0, 0.0], [-6.5571, 6.5571, 10.3427]], "perfect crystal, in r²SCAN": {"Si": {}, "Hf": {}}, "forms, with energies over each method's lowest": [{"form": 1, "energy, eV": {"r²SCAN": 0.0, "PBEsol": 0.0, "RPBE": 0.12}, "in r²SCAN": {"parts": [{"part": "Hf interstitial", "neighbours": {"Hf": "1 at 2.42, 2 at 2.48, 2 at 2.80", "Si": "4 at 2.76"}}], "other atoms far off any site, with that distance": [["Hf", 0.62]], "structure": {"elements, in order": "Si32Hf65", "positions": [[-6.5276, 13.1696, 1.2797], [-6.5773, 13.1157, 3.902], [-13.0137, 13.0581, 1.3626], [-13.1041, 13.1012, 3.8798], [-9.8496, 3.2921, 3.8881], [-9.8227, 16.3826, 6.4628], [-6.5676, 6.5864, 1.3165], [-6.5707, 6.571, 3.8881], [-3.28, 3.2986, 3.902], [-16.3849, 16.3999, 6.4697], [-13.1191, 6.5419, 1.2942], [-13.1214, 6.5491, 3.8728], [-13.1345, 6.5585, 6.4405], [-13.0848, 6.6125, 9.0628], [-9.8277, 9.8428, 3.8728], [-9.8371, 9.8558, 6.4405], [-6.5469, 6.5441, 6.4628], [-6.4566, 6.501, 8.9799], [-3.2656, 9.8254, 3.8798], [-16.4067, 9.8493, 6.4544], [-16.4222, 9.8461, 9.026], [-9.865, 3.289, 1.3165], [-13.1278, 13.1282, 6.4544], [-13.1247, 13.1436, 9.0261], [-9.8912, 9.8061, 9.0628], [-3.3341, 3.2489, 1.2797], [-6.5643, 13.1062, 6.4697], [-6.5619, 13.0991, 9.0484], [-16.3777, 16.3976, 9.0484], [-9.8205, 9.8405, 1.2941], [-9.7796, 16.2923, 8.9799], [-3.2224, 9.7351, 1.3626], [-7.6259, 2.2765, 2.6325], [-4.3282, 14.1638, 2.7951], [-1.7818, 1.0739, 0.0], [-12.0654, 2.2257, -0.0001], [-14.1414, 2.2372, 2.6241], [-10.8356, 14.145, 2.6047], [-8.816, 1.0553, -0.0001], [-8.8344, 5.5558, 2.6187], [-10.868, 5.5281, 5.1679], [-7.5909, 4.3123, 5.171], [-5.5551, 4.3472, 2.6325], [-5.5042, 8.7868, -0.0001], [-7.5844, 8.8216, 2.5904], [-4.3093, 7.5569, 2.6047], [-2.2408, 7.5395, -0.0001], [-2.2555, 5.5106, 2.5824], [-4.3052, 5.5325, 5.1728], [-14.1425, 4.3067, 5.1713], [-12.1002, 4.3058, 2.5904], [-12.0721, 8.7935, -0.0001], [-14.1204, 8.7836, 2.5932], [-10.8758, 7.5971, 2.5738], [-8.8151, 7.603, -0.0001], [-12.0968, 8.8182, 5.1548], [-14.183, 8.8336, 7.71], [-10.8853, 7.6067, 7.5473], [-8.8067, 7.5893, 5.1679], [-8.7892, 12.0912, 2.5825], [-10.8623, 12.0896, 5.1697], [-7.5854, 10.8639, 5.1713], [-5.5158, 10.8628, 2.6241], [-5.5295, 8.808, 5.1713], [-7.5843, 8.7943, 7.7185], [-17.3927, 7.5878, 7.7379], [-15.3683, 7.5837, 5.1697], [-2.2566, 12.0922, 2.5548], [-4.3108, 12.0852, 5.1746], [-14.148, 10.8694, 5.1715], [-12.0623, 10.8418, 2.5931], [-15.3915, 12.1129, 7.7238], [-10.8816, 5.5365, -0.0001], [-7.777, 4.4984, -0.0001], [-12.1123, 10.9044, 7.71], [-12.0866, 15.3652, 5.1713], [-14.1415, 15.3788, 7.7522], [-10.8664, 14.1141, 7.7379], [-8.8111, 14.1408, 5.1728], [-8.8127, 12.0677, 7.7602], [-4.3338, 5.5374, -0.0001], [-1.0407, 4.2949, -0.0001], [-5.5431, 10.8629, 7.7522], [-5.5397, 15.3753, 5.1877], [-7.5633, 15.3408, 7.7494], [-17.4329, 14.1543, 7.7687], [-15.3638, 14.1465, 5.1746], [-15.3464, 5.534, 7.7601], [-10.8181, 12.0765, -0.0001], [-7.5735, 10.8764, -0.0001], [-12.0729, 17.42, 7.7185], [-8.8137, 5.5351, 7.7878], [-4.3526, 11.6174, 0.0], [-1.0073, 10.8429, -0.0001], [-5.5051, 17.3989, 7.7494], [-4.2593, 0.9807, -0.0002], [-5.9688, 2.69, -0.0001]]}}}, {"form": 2, "energy, eV": {"r²SCAN": 0.16, "PBEsol": 0.18, "RPBE": 0.0}, "in r²SCAN": {"parts": ["Hf on Si's site", {"part": "Si interstitial", "neighbours": {"Hf": "1 at 2.33, 1 at 2.38, 1 at 2.46, 1 at 2.63, 1 at 2.65, 1 at 2.69", "Si": "1 at 2.64, 1 at 2.88, 1 at 2.95"}}], "the parts' distances from each other, from an antisite's lattice site": [2.62], "other atoms far off any site, with that distance": [["Hf", 0.64]], "its vibrations' entropy over form 1's, with thermal expansion, in k": 3.8, "its share of these defects at 300 °C": 0.86}}], "hops, with energies likewise": [{"hop": 1, "from form": 1, "to form": 1, "moves": ["Hf goes 1.62 Å, from off the sites to Hf's site", "Hf goes 1.46 Å, from Hf's site to off the sites"], "saddle, eV": {"r²SCAN": 0.26, "PBEsol": 0.17, "RPBE": 0.26}, "r²SCAN Vineyard prefactor from form 1, THz": 1.6}, {"hop": 2, "from form": 1, "to form": 1, "moves": ["Hf goes 2.38 Å along about ⟨001⟩, from off the sites to Hf's site", "Hf goes 2.38 Å along about ⟨001⟩, from Hf's site to off the sites"], "saddle, eV": {"r²SCAN": 0.59, "PBEsol": 0.6, "RPBE": 0.66}, "r²SCAN Vineyard prefactor from form 1, THz": 0.56}], "directions": {"in the basal plane": {"the hops in one period of r²SCAN's route, each in some orientation and sense": [1, 1], "limiting hop": {"r²SCAN": 1, "PBEsol": 1, "RPBE": 1}, "migration barrier, eV": {"r²SCAN": 0.26, "PBEsol": 0.17, "RPBE": 0.26, "spread": "0.09 eV, or 41% of their mean size"}, "activation energy, with its formation, eV": {"r²SCAN": 7.87, "PBEsol": 7.17, "RPBE": 7.4, "spread": "0.69 eV, or 9% of their mean size"}, "r²SCAN migration volume": 1.4, "rates": {"r²SCAN unstable mode, i THz": 1.1, "r²SCAN Vineyard prefactor from form 1, in the fixed cell, THz": 1.6, "prefactor with thermal expansion, as used, THz": 2.2, "prefactor in a method with another limiting hop or lowest form, from r²SCAN's vibrations of those, with thermal expansion, as used, THz": {"RPBE": 0.053}, "log10 of the passages over one such saddle each way, per second, over the number of defects in the lowest form": {"100 °C": {"r²SCAN": 8.8, "PBEsol": 10.1, "RPBE": 7.3, "spread": 2.8}, "300 °C": {"r²SCAN": 10.0, "PBEsol": 10.9, "RPBE": 8.5, "spread": 2.4}, "400 °C": {"r²SCAN": 10.4, "PBEsol": 11.1, "RPBE": 8.8, "spread": 2.3}}}, "log10 of the defect's own diffusion coefficient at 300 °C, in cm²/s": {"r²SCAN": -5.8, "PBEsol": -4.8, "RPBE": -7.1}, "limiting saddle, in r²SCAN": {"moving atoms": [{"element": "Hf", "off the straight line": 0.19, "neighbours": {"Hf": "1 at 2.37, 1 at 2.45, 1 at 2.84, 2 at 2.90", "Si": "2 at 2.95"}}, {"element": "Hf", "off the straight line": 0.05, "neighbours": {"Hf": "1 at 2.37, 1 at 2.66, 3 at 2.82", "Si": "2 at 2.62, 2 at 2.80"}}], "structure": {"elements, in order": "Si32Hf65", "positions": [[-6.5763, 13.1299, 1.3038], [-6.5832, 13.1138, 3.9043], [-13.0076, 13.0863, 1.3893], [-13.0961, 13.1101, 3.8939], [-9.8234, 3.3003, 3.8917], [-9.8313, 16.3986, 6.4686], [-6.5566, 6.5561, 1.3061], [-6.5567, 6.5581, 3.8734], [-3.2884, 3.2953, 3.9003], [-16.3967, 16.3982, 6.4624], [-13.0998, 6.595, 1.3055], [-13.1149, 6.5686, 3.8725], [-13.1403, 6.5567, 6.4382], [-13.1335, 6.5728, 9.0386], [-9.8396, 9.841, 3.8801], [-9.8456, 9.8524, 6.4422], [-6.539, 6.553, 6.4486], [-6.4504, 6.5291, 8.9532], [-3.2742, 9.8415, 3.8739], [-16.3805, 9.8574, 6.4509], [-16.3507, 9.8663, 9.009], [-9.7935, 3.3092, 1.3335], [-13.1138, 13.1152, 6.4691], [-13.1138, 13.1132, 9.0364], [-9.8255, 9.8009, 9.0744], [-3.2683, 3.2438, 1.2681], [-6.5577, 13.1258, 6.4701], [-6.5426, 13.1522, 9.037], [-16.3981, 16.3994, 9.0477], [-9.841, 9.8423, 1.2948], [-9.826, 16.3395, 9.0054], [-3.2689, 9.7823, 1.3371], [-7.5877, 2.2577, 2.608], [-4.3751, 14.1756, 2.7061], [-1.3363, 1.6549, -0.0001], [-11.8688, 2.2766, -0.0001], [-14.1294, 2.2673, 2.7353], [-10.8182, 14.1626, 2.6262], [-8.8023, 1.0496, -0.0001], [-8.8052, 5.5498, 2.5978], [-10.866, 5.5375, 5.1755], [-7.5876, 4.3214, 5.1851], [-5.5287, 4.3179, 2.5964], [-5.5403, 8.7494, -0.0001], [-7.6058, 8.7949, 2.5797], [-4.3055, 7.5646, 2.5958], [-2.2484, 7.5733, -0.0001], [-2.2463, 5.5346, 2.593], [-4.3024, 5.5326, 5.1631], [-14.1472, 4.3138, 5.168], [-12.0628, 4.3339, 2.5807], [-12.0996, 8.8463, -0.0001], [-14.1427, 8.82, 2.5808], [-10.8644, 7.604, 2.5837], [-8.8043, 7.5951, -0.0001], [-12.1005, 8.822, 5.158], [-14.1449, 8.8148, 7.7345], [-10.9323, 7.6185, 7.6366], [-8.8087, 7.5893, 5.1671], [-8.8183, 12.0841, 2.6019], [-10.8596, 12.0897, 5.1794], [-7.5901, 10.8709, 5.1745], [-5.5546, 10.8462, 2.6637], [-5.5213, 8.8121, 5.1642], [-7.5722, 8.8245, 7.6072], [-17.3753, 7.6055, 7.7163], [-15.3653, 7.5931, 5.1619], [-2.2762, 12.1179, 2.5881], [-4.3089, 12.0947, 5.167], [-14.1447, 10.8786, 5.1575], [-12.0775, 10.8637, 2.5896], [-15.3623, 12.107, 7.7448], [-10.8565, 5.5418, -0.0001], [-7.6118, 4.3578, -0.0001], [-12.0858, 10.8751, 7.7462], [-12.0784, 15.3692, 5.1783], [-14.1629, 15.352, 7.7629], [-10.8626, 14.1218, 7.7468], [-8.8081, 14.1502, 5.1806], [-8.8034, 12.0917, 7.7495], [-4.3075, 5.5163, -0.0001], [-0.9927, 4.4594, -0.0001], [-5.5057, 10.8911, 7.7619], [-5.5434, 15.3791, 5.1845], [-7.5856, 15.3772, 7.7617], [-17.4215, 14.1611, 7.7589], [-15.3658, 14.1465, 5.1754], [-15.3755, 5.527, 7.7406], [-10.8328, 12.0953, -0.0001], [-7.6269, 10.8626, -0.0001], [-12.1117, 17.4033, 7.6788], [-8.8333, 5.5608, 7.7545], [-4.7011, 11.5961, -0.0002], [-1.0694, 10.944, -0.0001], [-5.5204, 17.4208, 7.753], [-3.4508, 0.5855, 0.0001], [-5.6737, 2.3509, -0.0001]]}}}, "along c": {"the hops in one period of r²SCAN's route, each in some orientation and sense": [2], "limiting hop": {"r²SCAN": 2, "PBEsol": 2, "RPBE": 2}, "migration barrier, eV": {"r²SCAN": 0.59, "PBEsol": 0.6, "RPBE": 0.66, "spread": "0.07 eV, or 11% of their mean size"}, "activation energy, with its formation, eV": {"r²SCAN": 8.19, "PBEsol": 7.6, "RPBE": 7.81, "spread": "0.59 eV, or 8% of their mean size"}, "r²SCAN migration volume": 2.6, "rates": {"r²SCAN unstable mode, i THz": 0.5, "r²SCAN Vineyard prefactor from form 1, in the fixed cell, THz": 0.56, "prefactor with thermal expansion, as used, THz": 1.0, "prefactor in a method with another limiting hop or lowest form, from r²SCAN's vibrations of those, with thermal expansion, as used, THz": {"RPBE": 0.024}, "log10 of the passages over one such saddle each way, per second, over the number of defects in the lowest form": {"100 °C": {"r²SCAN": 4.0, "PBEsol": 4.0, "RPBE": 1.5, "spread": 2.5}, "300 °C": {"r²SCAN": 6.8, "PBEsol": 6.8, "RPBE": 4.6, "spread": 2.2}, "400 °C": {"r²SCAN": 7.6, "PBEsol": 7.6, "RPBE": 5.4, "spread": 2.2}}}, "log10 of the defect's own diffusion coefficient at 300 °C, in cm²/s": {"r²SCAN": -8.6, "PBEsol": -8.5, "RPBE": -10.6}, "doubts": ["Some of these results are doubtful; see the notes after them."], "limiting saddle, in r²SCAN": {"moving atoms": [{"element": "Hf", "off the straight line": 0.04, "neighbours": {"Hf": "1 at 2.26, 1 at 2.60, 2 at 2.74, 1 at 3.00", "Si": "2 at 2.62"}}, {"element": "Hf", "off the straight line": 0.05, "neighbours": {"Hf": "1 at 2.26, 1 at 2.56, 2 at 2.67, 1 at 3.05", "Si": "2 at 2.61"}}], "structure": {"elements, in order": "Si32Hf65", "positions": [[-6.6555, 13.0575, 1.2091], [-6.6549, 13.0621, 3.9338], [-13.1263, 13.1077, 1.2922], [-13.1166, 13.1034, 3.8737], [-9.8403, 3.272, 3.8598], [-9.8447, 16.3876, 6.458], [-6.5496, 6.5606, 1.3024], [-6.5506, 6.5617, 3.8599], [-3.2263, 3.3763, 3.9332], [-16.3779, 16.4362, 6.4871], [-13.1092, 6.5565, 1.2926], [-13.1084, 6.5559, 3.8707], [-13.1183, 6.5586, 6.4495], [-13.1579, 6.538, 9.0175], [-9.8344, 9.8298, 3.8708], [-9.8372, 9.8397, 6.4496], [-6.552, 6.5661, 6.458], [-6.526, 6.5416, 9.0224], [-3.2678, 9.8381, 3.8737], [-16.3671, 9.783, 6.5019], [-16.4003, 9.825, 9.0551], [-9.8391, 3.2709, 1.3025], [-13.0616, 13.0885, 6.5019], [-13.1037, 13.1217, 9.0551], [-9.8166, 9.8792, 9.0178], [-3.222, 3.3768, 1.2095], [-6.6007, 13.0993, 6.4874], [-6.5601, 13.1205, 9.0537], [-16.3991, 16.3958, 9.0536], [-9.8351, 9.8306, 1.2926], [-9.8202, 16.3617, 9.0224], [-3.2721, 9.8477, 1.2922], [-7.5737, 2.2307, 2.5785], [-4.2605, 14.0963, 3.8192], [-2.1366, 1.0412, -0.157], [-12.0869, 2.241, 0.0057], [-14.2028, 2.2205, 2.5852], [-10.8714, 14.1376, 2.5828], [-8.828, 1.0284, -0.0144], [-8.815, 5.5364, 2.5805], [-10.8653, 5.5267, 5.1555], [-7.6451, 4.3664, 5.1561], [-5.5095, 4.2952, 2.5786], [-5.5196, 8.8082, 0.0057], [-7.573, 8.8201, 2.5806], [-4.302, 7.5928, 2.5828], [-2.2463, 7.5828, 0.0078], [-2.2414, 5.5362, 2.5822], [-4.3099, 5.5456, 5.1753], [-14.1221, 4.3241, 5.1883], [-12.0987, 4.2944, 2.5806], [-12.087, 8.8084, 0.0101], [-14.1395, 8.8035, 2.5831], [-10.8638, 7.5852, 2.5776], [-8.8058, 7.5858, 0.0106], [-12.0849, 8.8063, 5.157], [-14.149, 8.7971, 7.7449], [-10.8595, 7.581, 7.7522], [-8.8053, 7.5867, 5.1555], [-8.8147, 12.0771, 2.5822], [-10.8547, 12.081, 5.1587], [-7.6026, 10.8435, 5.1884], [-5.4992, 10.9242, 2.5853], [-5.5199, 8.8042, 5.1649], [-7.5809, 8.8113, 7.7384], [-17.4193, 7.5761, 7.7576], [-15.3597, 7.5761, 5.1586], [-2.2868, 12.1225, 2.5893], [-4.3119, 11.9181, 5.354], [-14.1368, 10.8582, 5.1942], [-12.082, 10.8608, 2.5832], [-15.3522, 12.0736, 7.7822], [-10.8645, 5.5271, 0.0106], [-7.6256, 4.347, 0.0078], [-12.0757, 10.8704, 7.745], [-12.0828, 15.3556, 5.1649], [-14.1339, 15.3699, 7.7748], [-10.8547, 14.1407, 7.7576], [-8.8242, 14.1456, 5.1754], [-8.8186, 12.0969, 7.7564], [-4.3071, 5.5494, -0.0144], [-1.0046, 4.3259, -0.0262], [-5.5343, 10.8553, 7.7749], [-5.7022, 15.5376, 5.3693], [-7.6018, 15.3597, 7.7707], [-17.4165, 14.1379, 7.7207], [-15.1966, 14.1475, 5.3539], [-15.3756, 5.5399, 7.7563], [-10.8614, 12.0819, 0.0078], [-7.6045, 10.8402, -0.0263], [-12.09, 17.4166, 7.7383], [-8.8036, 5.5249, 7.738], [-4.3199, 11.9722, -0.1571], [-1.0243, 10.8599, -0.0249], [-5.524, 17.4374, 7.7706], [-4.2788, 1.0001, 1.558], [-5.6514, 2.3727, -0.1783]]}}, "notes_on_the_results": {"doubts": ["Hop 2's Vineyard prefactor from form 2 is 0.041 THz, about a hundredfold or more from our hops' median. With thermal expansion, as used, that hop's prefactor from that form is 0.024 THz. We haven't tested whether the harmonic approximation holds there, so the rates or diffusion that rest on it, in r²SCAN, PBEsol and RPBE, may be far off."]}}}, "for reference, copper's vacancy, calculated alike": {"migration barrier, eV": {"r²SCAN": 0.81, "PBEsol": 0.82, "RPBE": 0.69}, "activation energy, with its formation, eV": {"r²SCAN": 1.96, "PBEsol": 2.07, "RPBE": 1.68}}, "doubts": ["Some of these results are doubtful; see the notes after them."], "notes_on_the_results": {"doubts": ["The potential's search left paths untried or unsettled that might be lower."]}, "run_times": ["r²SCAN relaxation of the crystal, and its stresses in each functional, in our DFT code (6 atoms): 113 s on 16 vCPUs (AMD EPYC).", "r²SCAN relaxation in our DFT code, 3 runs (96 to 97 atoms): 17 to 126 s each on 16 vCPUs (AMD EPYC).", "r²SCAN single point, with a search for lower electronic states, in our DFT code (96 atoms): 505 s on 16 vCPUs (AMD EPYC).", "PBEsol single point, with a search for lower electronic states, in our DFT code (96 atoms): 305 s on 16 vCPUs (AMD EPYC).", "RPBE single point, with a search for lower electronic states, in our DFT code (96 atoms): 303 s on 16 vCPUs (AMD EPYC).", "r²SCAN vibrations in our DFT code, 5 runs (96 to 97 atoms): 15 to 468 s each on one H200.", "search for forms and paths on a learned potential (97 atoms): 9,377 s on 16 vCPUs (AMD EPYC).", "r²SCAN single points on proposed structures in our DFT code (97 atoms): 348 s on 16 vCPUs (AMD EPYC).", "r²SCAN single points on proposed structures in our DFT code, 3 runs (97 atoms): 15 to 20 s each on one H200.", "r²SCAN relaxation in our DFT code, 5 runs (97 atoms): 9 to 16 s each on one H200.", "r²SCAN climbing-image elastic band in our DFT code, 6 runs (97 atoms): 26 to 71 s each on one H200.", "r²SCAN single point, with a search for lower electronic states, in our DFT code, 4 runs (97 atoms): 22 to 32 s each on one H200.", "PBEsol single point, with a search for lower electronic states, in our DFT code, 4 runs (97 atoms): 19 to 22 s each on one H200.", "RPBE single point, with a search for lower electronic states, in our DFT code, 4 runs (97 atoms): 18 to 25 s each on one H200."]}